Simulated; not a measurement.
{"material": "amorphous Si₇₀Al₃₀ oxynitride with 17% N", "family": "silicate, aluminate and oxynitride glasses", "design": {"Al": 30, "Mg": 0, "Sr": 0, "La": 0, "Y": 0, "Sc": 0, "Ta": 0, "Ti": 0, "nitrogen": 17}, "nominal_atomic_percent": {"Si": 25.88, "Al": 11.09, "O": 52.32, "N": 10.72}, "method": "One small cell of this glass, which a learned potential quenched from the melt. r²SCAN in the DFT code relaxed the atoms without spin, in a cell whose volume the potential had set, and HSE06 was run on the result. A gap lies between a cell's highest filled and lowest empty levels at Γ, so tail and defect states count. The formation energy is from the elements' crystals and O₂ and N₂ molecules, with no correction. The quench is many orders of magnitude faster than any real melt's, and the glass has no hydrogen or pores, so a deposited film may be denser or lighter. This composition may crystallise, unmix or lose nitrogen when it is really melted.", "check_against_measurements": "None of these values has been checked against measurements.", "atoms_in_the_cell": {"Al": 9, "N": 9, "O": 42, "Si": 21}, "shows_crystalline_order": false, "formation_energy_ev_per_atom": -2.547, "r2scan_gap_ev": 4.495, "hse06_gap_ev": 5.469, "relaxation": {"converged": true, "steps": 9, "energy_change_ev": -0.104, "largest_force_left_ev_per_angstrom": 0.022}, "structure_from_the_learned_potential": {"cubic_cell_side_angstrom": 10.24, "positions_angstrom": {"Al": [[1.136, 6.058, 0.315], [8.967, 0.098, 3.247], [0.815, 3.793, 6.315], [8.763, 2.038, 0.959], [3.85, 5.254, 2.576], [8.536, 6.179, 10.234], [9.629, 5.961, 3.027], [5.04, 2.339, 6.024], [2.153, 7.429, 4.434]], "N": [[7.637, 9.568, 7.516], [9.65, 5.032, 6.302], [5.17, 0.208, 1.261], [2.391, 4.619, 6.627], [1.476, 7.847, 0.217], [1.279, 2.246, 5.369], [2.787, 8.643, 5.66], [3.876, 1.223, 5.156], [2.303, 0.193, 0.391]], "O": [[0.411, 6.745, 4.384], [0.92, 7.26, 6.841], [6.458, 8.548, 2.174], [7.039, 6.474, 0.767], [3.255, 5.975, 4.339], [9.424, 2.574, 6.652], [4.164, 4.063, 1.374], [2.416, 6.021, 1.685], [0.246, 1.964, 1.12], [3.094, 3.612, 4.019], [7.946, 0.535, 1.847], [6.122, 3.724, 9.87], [4.898, 10.119, 8.89], [9.879, 6.04, 1.256], [1.445, 5.2, 9.107], [8.826, 7.436, 9.064], [9.216, 1.705, 4.121], [4.054, 8.057, 1.343], [9.861, 4.303, 3.553], [4.009, 2.153, 9.836], [2.105, 8.29, 2.96], [7.384, 9.408, 10.009], [7.983, 9.612, 4.481], [2.049, 9.284, 8.199], [6.022, 1.55, 7.158], [3.223, 6.891, 7.859], [5.249, 9.44, 6.353], [0.244, 10.051, 2.478], [2.296, 1.411, 2.859], [4.88, 4.034, 5.772], [5.359, 6.145, 2.825], [9.978, 9.747, 9.351], [9.861, 10.199, 6.049], [3.958, 4.616, 8.943], [8.018, 6.582, 3.222], [4.566, 9.252, 3.809], [7.319, 3.855, 7.543], [7.693, 3.592, 4.915], [8.754, 7.67, 6.021], [8.642, 4.598, 9.602], [8.006, 3.05, 2.192], [8.065, 2.073, 9.623]], "Si": [[3.451, 4.631, 5.31], [2.48, 7.711, 1.537], [4.821, 9.106, 2.272], [8.446, 9.265, 5.997], [6.725, 6.762, 2.295], [4.549, 3.665, 10.124], [8.394, 3.908, 6.372], [2.756, 5.335, 8.151], [10.073, 1.48, 5.585], [5.965, 10.222, 7.598], [4.05, 9.734, 5.291], [1.274, 0.85, 1.708], [8.657, 3.263, 3.615], [2.606, 2.028, 4.322], [1.325, 9.319, 9.659], [9.976, 6.644, 5.949], [6.794, 9.898, 1.13], [8.544, 9.015, 8.937], [2.309, 8.07, 7.172], [4.05, 0.581, 10.166], [7.535, 3.537, 9.154]]}}, "structure_relaxed_by_dft": {"cubic_cell_side_angstrom": 10.24, "positions_angstrom": {"Al": [[1.158, 6.047, 0.301], [8.941, 0.102, 3.267], [0.798, 3.807, 6.278], [8.767, 2.08, 0.956], [3.899, 5.342, 2.513], [8.55, 6.172, 10.212], [9.671, 5.958, 3.028], [5.015, 2.32, 6.04], [2.176, 7.413, 4.405]], "N": [[7.618, 9.556, 7.526], [9.637, 5.05, 6.339], [5.18, 0.211, 1.262], [2.373, 4.644, 6.594], [1.478, 7.85, 0.174], [1.278, 2.209, 5.397], [2.78, 8.603, 5.661], [3.866, 1.186, 5.177], [2.302, 0.181, 0.397]], "O": [[0.446, 6.73, 4.422], [0.89, 7.282, 6.914], [6.472, 8.573, 2.192], [7.078, 6.49, 0.775], [3.29, 5.941, 4.291], [9.432, 2.601, 6.648], [4.176, 4.097, 1.368], [2.452, 6.057, 1.639], [0.245, 1.958, 1.145], [3.044, 3.56, 4.047], [7.97, 0.551, 1.838], [6.122, 3.772, 9.887], [4.894, 10.13, 8.903], [9.902, 6.023, 1.246], [1.432, 5.19, 9.092], [8.844, 7.427, 9.042], [9.206, 1.711, 4.136], [4.05, 8.089, 1.33], [9.886, 4.305, 3.562], [4.016, 2.161, 9.86], [2.092, 8.273, 2.938], [7.401, 9.36, 10.038], [7.921, 9.629, 4.497], [2.08, 9.311, 8.181], [6.006, 1.521, 7.154], [3.207, 6.888, 7.88], [5.228, 9.401, 6.38], [0.219, 10.037, 2.494], [2.286, 1.352, 2.881], [4.865, 4.013, 5.764], [5.402, 6.199, 2.819], [9.984, 9.743, 9.309], [9.828, 10.192, 6.038], [3.934, 4.587, 8.911], [8.068, 6.606, 3.23], [4.544, 9.226, 3.812], [7.302, 3.84, 7.54], [7.706, 3.623, 4.913], [8.752, 7.68, 6.007], [8.645, 4.58, 9.602], [8.015, 3.09, 2.193], [8.038, 2.078, 9.63]], "Si": [[3.438, 4.6, 5.28], [2.476, 7.748, 1.501], [4.844, 9.108, 2.28], [8.416, 9.262, 5.996], [6.78, 6.786, 2.293], [4.542, 3.682, 10.114], [8.384, 3.923, 6.38], [2.734, 5.334, 8.139], [10.057, 1.477, 5.602], [5.949, 10.201, 7.606], [4.044, 9.697, 5.303], [1.254, 0.83, 1.725], [8.665, 3.277, 3.618], [2.596, 1.991, 4.333], [1.329, 9.331, 9.627], [9.984, 6.654, 5.983], [6.805, 9.914, 1.129], [8.546, 8.999, 8.935], [2.303, 8.061, 7.185], [4.051, 0.59, 10.179], [7.52, 3.54, 9.151]]}}, "run_times": ["a learned potential's quench at 7 K/ps in LAMMPS, 4 melts to a run, 4 runs (398 to 403 atoms): 4,149 to 4,191 s each on 4 vCPUs (AMD EPYC).", "a learned potential's quench of 6 small cells in LAMMPS (81 atoms): 197 s on 4 vCPUs (AMD EPYC).", "r²SCAN relaxation, 6 runs (79 to 81 atoms): 24 to 99 s each on 16 vCPUs (Intel Xeon).", "r²SCAN single point, 6 runs (79 to 81 atoms): 8 to 15 s each on 16 vCPUs (Intel Xeon).", "HSE06 single point, 6 runs (79 to 81 atoms): 17 to 40 s each on 16 vCPUs (AMD EPYC, Intel Xeon)."]}